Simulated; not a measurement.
{"formula": "TaNb14Rh", "space_group": "P4/mmm", "property": "Bader charges", "method": {"name": "r²SCAN, with Bader's analysis of the density", "program": "our DFT code", "known_error": "In our tests on over 100 crystals, our DFT code's and VASP's mean charges of an element differed by 0.01 e in the median, and by about 0.3 e at most, in perchlorates, where our DFT code's match a calculation with all the electrons."}, "notes": ["Sites are numbered by element in the order of the structure's list, and are given only where an element's atoms differ by 0.05 e or more.", "A Bader charge is not an oxidation state: in a salt it's usually smaller, and in an alloy it also counts how the atoms share the space.", "Our own script averages the atoms' charges, and gives any maximum of the density on a bond between two like atoms of a non-metal or metalloid to those atoms.", "Electrons between the atoms, as in an electride, count as an atom's unless the density has a maximum there.", "The values leave out spin–orbit coupling."], "values": {"mean_charges_e": {"Ta": -0.16, "Nb": 0.12, "Rh": -1.49}, "charges_of_unlike_sites_e": {"Nb1": 0.0, "Nb2": 0.03, "Nb3": 0.04, "Nb4": 0.09, "Nb5": 0.17}, "mean_basin_volumes_Å3": {"Ta": 18.9, "Nb": 17.4, "Rh": 20.9}}, "structure": {"cell": {"a": 6.567, "c": 6.558}, "sites": [["Ta", "1a", 0, 0, 0], ["Nb", "1b", 0, 0, 0.5], ["Nb", "1d", 0.5, 0.5, 0.5], ["Nb", "2e", 0, 0.5, 0.5], ["Nb", "2f", 0, 0.5, 0], ["Nb", "8r", 0.2518, 0.2518, 0.2486], ["Rh", "1c", 0.5, 0.5, 0]], "relaxed_in": "r²SCAN", "starting_structure": "a guess, made by putting other elements into another crystal's structure, and relaxing or resizing it with learned potentials"}, "ground_state": {"method": "r²SCAN", "program": "our DFT code", "energy_above_hull_meV_per_atom": 1, "magnetic_order": "none"}, "run_times": {"this_property": ["Our DFT code, r²SCAN single point with Bader charges (16 atoms, 686 k-points): 36 s on 16 vCPUs (AMD EPYC)."]}}